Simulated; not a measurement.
{"material": "amorphous As₃₃Si₁₇Se₂₆.₅Te₂₃.₅", "family": "chalcogenide glasses", "design": {"Ge": 0, "As": 33, "Sb": 0, "Si": 17, "Ga": 0, "chalcogens": {"Se": 53, "Te": 47}}, "nominal_atomic_percent": {"As": 33, "Si": 17, "Se": 26.5, "Te": 23.5}, "method": "One small cell of this glass, which a learned potential quenched from the melt. r²SCAN-D3 in the DFT code relaxed the atoms without spin, in a cell whose volume the potential had set, and HSE06 was run on the result. A gap lies between a cell's highest filled and lowest empty levels at Γ. The gap without tail states leaves about four orbitals per hundred atoms out of each band. The formation energy is from the elements' crystals, with no correction. The quench is many orders of magnitude faster than any real melt's, and the glass has no hydrogen or pores, so a deposited film may be denser or lighter. This composition may crystallise or unmix when it is really melted. In tests r²SCAN-D3 lowered the potential's resting cells by 20 to 75 meV/atom, so the potential's structures are approximate.", "check_against_measurements": "None of these values has been checked against measurements.", "atoms_in_the_cell": {"As": 26, "Se": 21, "Si": 13, "Te": 18}, "shows_crystalline_order": false, "formation_energy_ev_per_atom": -0.066, "r2scan_gap_ev": 1.041, "r2scan_gap_without_tail_states_ev": 1.563, "hse06_gap_ev": 1.406, "hse06_gap_without_tail_states_ev": 1.99, "relaxation": {"converged": true, "steps": 33, "energy_change_ev": -2.128, "largest_force_left_ev_per_angstrom": 0.052}, "structure_from_the_learned_potential": {"cubic_cell_side_angstrom": 13.577, "positions_angstrom": {"As": [[10.171, 8.032, 10.353], [12.188, 3.288, 7.613], [1.645, 13.139, 1.393], [7.335, 11.691, 11.166], [7.038, 0.297, 10.005], [8.733, 8.651, 13.229], [11.744, 4.089, 9.911], [3.378, 8.238, 7.663], [4.743, 11.881, 11.318], [4.992, 10.932, 5.869], [3.786, 12.584, 4.445], [4.763, 9.203, 4.064], [7.333, 9.736, 2.495], [12.643, 10.498, 10.832], [6.362, 1.731, 11.956], [13.544, 7.128, 9.529], [0.543, 3.921, 10.695], [9.263, 10.524, 1.16], [6.687, 7.943, 0.868], [0.349, 1.43, 10.655], [10.324, 7.135, 0.837], [12.403, 8.093, 11.494], [3.89, 10.99, 2.556], [4.956, 0.033, 13.162], [0.016, 2.666, 2.435], [10.427, 0.252, 9.246]], "Se": [[13.037, 0.561, 1.408], [7.1, 3.887, 4.419], [11.362, 3.605, 2.202], [5.609, 1.541, 6.594], [1.958, 11.618, 11.319], [4.809, 13.238, 9.321], [2.239, 1.733, 7.415], [7.574, 7.595, 5.747], [8.934, 6.248, 2.624], [1.297, 9.271, 0.61], [4.707, 9.237, 9.522], [13.349, 1.896, 4.753], [10.678, 1.649, 12.734], [5.216, 9.392, 13.138], [9.431, 1.252, 5.708], [3.121, 6.572, 11.927], [10.525, 9.153, 4.562], [6.563, 6.408, 11.155], [12.353, 11.624, 12.957], [0.054, 4.32, 13.039], [10.274, 10.432, 10.196]], "Si": [[1.779, 9.926, 2.737], [0.114, 1.494, 8.267], [4.894, 5.1, 12.078], [4.883, 7.941, 11.386], [11.571, 1.81, 10.665], [9.387, 8.749, 6.525], [5.412, 2.318, 4.444], [10.148, 2.048, 7.718], [7.625, 2.586, 6.22], [11.476, 3.675, 13.506], [8.604, 8.193, 3.789], [1.575, 3.007, 5.619], [1.043, 11.423, 13.359]], "Te": [[0.996, 9.184, 8.358], [2.405, 7.979, 4.189], [12.464, 12.927, 7.773], [8.57, 10.891, 7.612], [5.411, 4.376, 0.77], [9.699, 5.246, 12.691], [5.88, 0.449, 2.863], [2.692, 1.316, 13.333], [1.587, 11.749, 5.898], [4.555, 3.096, 10.593], [1.016, 5.377, 6.413], [7.976, 12.519, 13.55], [7.409, 11.639, 5.171], [13.484, 11.208, 3.827], [8.366, 3.735, 8.326], [10.978, 7.303, 7.934], [3.259, 3.433, 3.757], [3.212, 5.628, 8.053]]}}, "structure_relaxed_by_dft": {"cubic_cell_side_angstrom": 13.577, "positions_angstrom": {"As": [[10.676, 7.729, 9.905], [12.168, 3.474, 7.805], [1.586, 12.949, 1.54], [6.415, 11.59, 11.17], [6.348, 0.269, 10.113], [8.753, 8.512, 12.826], [11.554, 4.157, 10.089], [3.698, 8.285, 7.348], [4.08, 12.434, 11.765], [5.473, 10.737, 5.504], [4.044, 12.488, 4.434], [5.07, 9.181, 3.553], [7.366, 9.728, 2.096], [12.815, 10.368, 10.457], [5.964, 1.866, 12.076], [0.965, 6.939, 9.737], [0.306, 4.007, 10.993], [9.298, 10.465, 0.656], [6.778, 7.791, 0.593], [0.373, 1.515, 10.809], [10.273, 7.052, 0.583], [12.815, 7.956, 11.226], [3.742, 11.03, 2.48], [5.006, 0.448, 0.412], [13.505, 2.454, 2.59], [10.454, 0.282, 9.35]], "Se": [[12.935, 0.311, 1.676], [6.926, 4.203, 4.903], [11.256, 3.343, 2.425], [5.688, 1.333, 6.411], [2.363, 10.702, 11.74], [4.135, 13.142, 9.472], [2.221, 1.874, 7.607], [7.734, 7.826, 5.549], [8.924, 6.289, 2.47], [0.566, 9.335, 1.145], [4.987, 9.151, 9.312], [13.297, 1.971, 4.971], [10.614, 1.533, 12.817], [5.146, 9.214, 13.061], [9.465, 1.547, 5.806], [2.715, 6.868, 11.711], [10.681, 9.163, 4.135], [6.161, 6.161, 11.099], [12.502, 11.696, 12.488], [13.416, 4.289, 13.348], [10.421, 10.148, 10.095]], "Si": [[1.765, 9.819, 3.049], [0.088, 1.681, 8.471], [4.36, 5.067, 12.099], [4.75, 7.935, 11.195], [11.593, 1.832, 10.782], [9.679, 8.917, 6.186], [5.493, 2.47, 4.408], [10.197, 2.135, 7.888], [7.567, 2.663, 6.453], [11.303, 3.523, 0.151], [8.657, 8.286, 3.504], [1.59, 3.039, 5.75], [0.937, 11.271, 13.484]], "Te": [[1.315, 8.982, 8.16], [2.82, 7.812, 4.135], [12.534, 13.042, 7.954], [9.026, 11.123, 7.221], [4.187, 4.991, 0.883], [9.466, 4.957, 12.843], [6.579, 1.559, 2.329], [2.608, 1.455, 0.317], [2.214, 11.717, 6.23], [4.012, 2.974, 10.731], [1.092, 5.424, 6.497], [8.085, 12.424, 12.989], [7.76, 11.804, 4.863], [0.19, 11.132, 4.528], [8.251, 3.577, 8.686], [11.386, 7.518, 7.363], [3.158, 3.076, 3.779], [3.573, 5.651, 7.707]]}}, "run_times": ["a learned potential's quench at 0.5 K/ps in LAMMPS, 4 melts to a run, 4 runs (400 atoms): 5,284 to 5,389 s each on 4 vCPUs (AMD EPYC).", "a learned potential's quench of 6 small cells in LAMMPS (80 atoms): 158 s on 4 vCPUs (Intel Xeon).", "r²SCAN-D3 relaxation, 6 runs (78 to 80 atoms): 157 to 412 s each on 16 vCPUs (AMD EPYC, Intel Xeon).", "r²SCAN-D3 single point, 6 runs (78 to 80 atoms): 11 to 41 s each on 16 vCPUs (AMD EPYC, Intel Xeon).", "HSE06 single point, 6 runs (78 to 80 atoms): 27 to 43 s each on 16 vCPUs (AMD EPYC, Intel Xeon)."]}